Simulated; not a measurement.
{"material": "Pnma NdBO₃(011) on P6₃/mmc MoS₂(0001)", "family": "junctions of semiconductors and insulators", "design": {"substrate": "MoS2", "film": "NdBO3", "fit": 1}, "method": "One abrupt interface between two stoichiometric slabs in vacuum, at 0 K, with the film strained to the substrate. Indices are on the axes of each space group's standard setting. Each crystal was relaxed beforehand in r²SCAN+rVV10 in VASP. The learned potential PET-MAD ranked its faces and endings, and with D3 chose the arrangement, and but for magnetic metals and some other magnets set the film's thinning and inner displacements and each slab's far face, which DFT holds as they are. r²SCAN+rVV10 in our DFT code (PAW, 480 eV, dipole correction) relaxed up to 6 Å on each side of the interface, and the same atoms of each slab alone, for up to three pairs of endings. The values are those of the pair with the highest work of separation less the cost of its two cuts, which is the potential's less what the bare slabs gain in DFT. Band edges are those of the unstrained bulk crystals in HSE06, plus any spin–orbit shift from r²SCAN in VASP, lined up by the atoms' potentials in each slab's middle, and followed to the interface along any field there.", "check_against_measurements": {"summary": "The valence offsets were compared with published measurements on 103 pairs, whatever face was measured, and the conduction offsets on 40, many of them derived from measured gaps. They were 0.91 and 0.93 eV off (root mean square). Half of the valence offsets were within 0.38 eV, but 19 missed by over 1 eV, and the worst by 3.9 eV. Sorted afterwards, those with a face that is said to be made neutral by a partly filled plane, or with a warning of a field, did no better than predicting no change, and those with a gap of over 6 eV were about 1.2 eV off. The work and the dipole are unchecked. About a fifth of the library was added after this comparison: most of its magnets, ordered alloys and semimetals, every crystal of over 24 atoms, and those with Pr, Nd or a noble gas.", "properties": {"valence offset": {"bar": "missed, with a mean error in a change of 0.92 eV, against a bar of 0.35 and 1.76 for predicting no change", "least_change_taken_as_resolved": "0.95 eV"}, "conduction offset": {"bar": "missed, with a mean error in a change of 0.70 eV, against a bar of 0.35 and 1.42 for predicting no change", "least_change_taken_as_resolved": "0.95 eV"}}}, "warnings": ["The 4f electrons of Nd are held in the core, as for a trivalent atom, by pslibrary's PAW files with an added f projector that was set by agreement with VASP.", "In real NdBO₃, 4f levels can lie inside this gap, which may then be narrower by half an eV or more, and neither code has them.", "Nothing tests how far the two crystals would react in time, or whether this interface could be grown. Other faces, endings or oxygen contents can give very different values."], "substrate": {"formula": "MoS2", "space_group": "P6_3/mmc", "lattice_lengths_A": [3.175, 3.175, 12.402], "face": "(0001)", "cells_in_the_ending": 1, "outer_planes_before_relaxing": "S, Mo at 1.6 Å", "on_the_relaxed_bare_face": "each element's outermost atom lies at a depth of 0.0 Å for S and 1.6 Å for Mo", "hse06_gap_eV": 1.45, "r2scan_rvv10_gap_without_spin_orbit_coupling_eV": 1.01, "spin_orbit_coupling_included": true, "bare_ionisation_energy_eV": 5.73, "bare_electron_affinity_eV": 4.29}, "film": {"formula": "NdBO3", "space_group": "Pnma", "lattice_lengths_A": [5.695, 5.04, 8.076], "face": "(011)", "cells_in_the_ending": 1, "outer_planes_before_relaxing": "Nd₂O₂, O₄ at 0.7 Å, B₄ at 1.4 Å, O₄ at 2.2 Å", "on_the_relaxed_bare_face": "each element's outermost atom lies at a depth of 0.0 Å for O, 0.2 Å for Nd and 1.3 Å for B", "note": "The lattice lengths are the unstrained crystal's, and the bare levels the strained film's.", "hse06_gap_eV": 6.42, "r2scan_rvv10_gap_without_spin_orbit_coupling_eV": 5.26, "spin_orbit_coupling_included": true, "bare_ionisation_energy_eV": 5.59, "bare_electron_affinity_eV": -0.84}, "fit": "1 cell of NdBO₃(011) on 6 of MoS₂(0001), with [100] along [1-100], in 52.4 Å² and 172 atoms; the film is strained by +0.1% and −3.5% in the plane and +1.2% along its normal", "values": {"valence_offset_eV": -0.12, "conduction_offset_eV": 4.86, "work_of_separation_J_per_m2": 0.46, "shortest_distance_across_A": 3.16, "interface_dipole_eV": -0.26, "alignment": "between types I and II, as the two valence edges are nearly level"}, "standard_errors": {}, "definitions": {"valence_offset_eV": "The film's valence edge less the substrate's.", "conduction_offset_eV": "The film's conduction edge less the substrate's.", "work_of_separation_J_per_m2": "The energy to part the interface into two relaxed slabs, with the film still strained.", "shortest_distance_across_A": "The shortest distance between an atom of the substrate and one of the film.", "interface_dipole_eV": "How far joining raises the film's levels against the substrate's, from where a common vacuum level puts them."}, "search": ["the learned potential PET-MAD, with D3's dispersion, relaxed 32 placings, and has a work of separation of 0.66 J/m² for this one", "MoS₂ ends, before relaxing and in one cell of its face, in S, Mo at 1.6 Å", "NdBO₃ ends, before relaxing and in one cell of its face, in Nd₂O₂, O₄ at 0.7 Å, B₄ at 1.4 Å, O₄ at 2.2 Å", "the potential has no spin, and was given La in place of Nd"], "other_endings": [], "bonding": "shortest distance across 3.16 Å (O–S, the film's atom first); contacts within 1.17 times their covalent radii and 0.7 Å of both atoms' shortest: Nd–S 7.6 per nm² at 3.25–3.32 Å", "structure": {"cell_A": [[0.0, 5.499, 0.0], [-9.524, 0.0, 0.0], [0.0, 0.0, 60.48]], "symbols": "S Mo S S Mo S S Mo S S Mo S S Mo S S Mo S S Mo S S Mo S S Mo S S Mo S S Mo S S Mo S S Mo S S Mo S S Mo S S Mo S S Mo S S Mo S S Mo S S Mo S S Mo S S Mo S S Mo S S Mo S Nd Nd O O O O O O B B B B O O O O O O Nd Nd Nd Nd O O O O O O B B B B O O O O O O Nd Nd Nd Nd O O O O O O B B B B O O O O O O Nd Nd Nd Nd O O O O O O B B B B O O O O O O Nd Nd Nd Nd O O O O O O B B B B O O O O O O Nd Nd", "substrate_atoms": 72, "positions_from_the_learned_potential_A": [[-4.76, 0.92, 7.86], [-6.35, 1.83, 9.42], [-4.76, 0.92, 10.97], [-6.35, 1.83, 14.02], [-4.76, 0.92, 15.58], [-6.35, 1.83, 17.14], [-4.76, 0.92, 20.23], [-6.35, 1.83, 21.78], [-4.76, 0.92, 23.34], [-6.35, 1.83, 26.34], [-4.76, 0.9, 27.9], [-6.36, 1.83, 29.45], [-6.35, 3.67, 7.86], [-7.94, 4.58, 9.42], [-6.35, 3.67, 10.97], [-7.94, 4.58, 14.02], [-6.35, 3.67, 15.58], [-7.94, 4.58, 17.14], [-6.35, 3.67, 20.23], [-7.94, 4.58, 21.78], [-6.35, 3.67, 23.34], [-7.93, 4.58, 26.34], [-6.34, 3.66, 27.89], [-7.93, 4.59, 29.43], [-1.59, 0.92, 7.86], [-3.18, 1.83, 9.42], [-1.59, 0.92, 10.97], [-3.17, 1.83, 14.02], [-1.59, 0.92, 15.58], [-3.17, 1.83, 17.14], [-1.59, 0.92, 20.23], [-3.17, 1.83, 21.78], [-1.59, 0.92, 23.34], [-3.17, 1.83, 26.34], [-1.58, 0.92, 27.9], [-3.17, 1.83, 29.44], [-3.18, 3.67, 7.86], [-4.76, 4.58, 9.42], [-3.18, 3.67, 10.97], [-4.76, 4.58, 14.02], [-3.17, 3.67, 15.58], [-4.76, 4.58, 17.14], [-3.17, 3.67, 20.23], [-4.76, 4.58, 21.78], [-3.17, 3.67, 23.34], [-4.76, 4.58, 26.34], [-3.18, 3.66, 27.89], [-4.76, 4.57, 29.46], [-7.94, 0.92, 7.86], [-0.0, 1.83, 9.42], [-7.94, 0.92, 10.97], [-0.0, 1.83, 14.02], [-7.94, 0.92, 15.58], [-0.0, 1.83, 17.14], [-7.94, 0.92, 20.23], [-0.0, 1.83, 21.78], [-7.94, 0.92, 23.34], [-9.52, 1.83, 26.33], [-7.94, 0.92, 27.89], [-9.52, 1.83, 29.47], [-0.0, 3.67, 7.86], [-1.59, 4.58, 9.42], [-0.0, 3.67, 10.97], [-1.59, 4.58, 14.02], [-0.0, 3.67, 15.58], [-1.59, 4.58, 17.14], [-0.0, 3.67, 20.23], [-1.59, 4.58, 21.78], [-0.0, 3.67, 23.34], [-1.59, 4.58, 26.34], [-9.52, 3.65, 27.9], [-1.59, 4.59, 29.44], [-3.55, 0.52, 52.49], [-8.31, 0.58, 52.49], [-1.19, 1.25, 52.62], [-5.96, 5.34, 52.59], [-9.43, 4.13, 51.91], [-4.67, 2.47, 51.89], [-2.35, 4.13, 51.88], [-7.11, 2.47, 51.86], [-1.12, 4.14, 51.29], [-5.88, 2.45, 51.27], [-5.95, 5.22, 51.23], [-1.18, 1.37, 51.26], [-4.75, 5.23, 50.54], [-9.52, 1.36, 50.56], [-7.11, 5.28, 50.49], [-2.35, 1.32, 50.52], [-5.86, 2.47, 49.86], [-1.11, 4.1, 49.88], [-3.49, 3.31, 49.73], [-8.25, 3.28, 49.73], [-1.04, 0.49, 48.3], [-5.8, 0.61, 48.26], [-8.22, 1.39, 48.11], [-3.45, 5.25, 48.09], [-6.9, 3.99, 47.55], [-2.1, 2.48, 47.53], [-9.24, 4.2, 47.47], [-4.46, 2.55, 47.45], [-8.04, 4.14, 46.82], [-3.25, 2.44, 46.81], [-3.42, 5.19, 46.72], [-8.21, 1.4, 46.73], [-2.22, 5.13, 46.07], [-7.0, 1.28, 46.09], [-4.55, 5.34, 45.98], [-9.35, 1.35, 46.01], [-3.22, 2.42, 45.43], [-8.01, 4.07, 45.44], [-0.88, 3.33, 45.3], [-5.64, 3.26, 45.33], [-7.91, 0.5, 43.91], [-3.15, 0.58, 43.88], [-5.57, 1.42, 43.78], [-0.78, 5.26, 43.77], [-4.23, 3.99, 43.23], [-8.96, 2.48, 43.2], [-6.57, 4.2, 43.14], [-1.79, 2.55, 43.12], [-5.37, 4.14, 42.49], [-0.58, 2.44, 42.48], [-0.75, 5.19, 42.39], [-5.54, 1.4, 42.4], [-9.07, 5.13, 41.74], [-4.33, 1.28, 41.77], [-1.89, 5.34, 41.66], [-6.68, 1.35, 41.68], [-0.55, 2.42, 41.11], [-5.34, 4.07, 41.12], [-7.73, 3.33, 40.98], [-2.97, 3.26, 41.0], [-5.24, 0.5, 39.58], [-0.48, 0.58, 39.55], [-2.9, 1.42, 39.45], [-7.63, 5.26, 39.44], [-1.56, 3.99, 38.9], [-6.29, 2.48, 38.88], [-3.9, 4.2, 38.82], [-8.64, 2.55, 38.8], [-2.7, 4.14, 38.17], [-7.44, 2.44, 38.16], [-7.6, 5.19, 38.07], [-2.87, 1.4, 38.08], [-6.4, 5.13, 37.42], [-1.66, 1.28, 37.44], [-8.77, 5.26, 37.36], [-4.02, 1.33, 37.36], [-7.42, 2.41, 36.78], [-2.67, 4.08, 36.8], [-5.08, 3.33, 36.56], [-0.32, 3.21, 36.59], [-2.63, 0.5, 35.12], [-7.39, 0.53, 35.11], [-0.25, 1.33, 35.02], [-5.01, 5.21, 35.0], [-8.52, 4.02, 34.44], [-3.75, 2.51, 34.42], [-1.34, 4.08, 34.38], [-6.1, 2.45, 34.37], [-0.15, 4.08, 33.69], [-4.91, 2.45, 33.67], [-5.0, 5.17, 33.58], [-0.24, 1.37, 33.6], [-3.77, 5.2, 33.0], [-8.53, 1.34, 33.02], [-6.21, 5.18, 32.97], [-1.45, 1.35, 32.99], [-4.9, 2.57, 32.33], [-0.13, 3.96, 32.34], [-2.55, 3.31, 32.33], [-7.31, 3.22, 32.34]], "relaxed_positions_A": [[-4.76, 0.92, 7.86], [-6.35, 1.83, 9.42], [-4.76, 0.92, 10.97], [-6.35, 1.83, 14.02], [-4.76, 0.92, 15.58], [-6.35, 1.83, 17.14], [-4.76, 0.92, 20.23], [-6.35, 1.83, 21.78], [-4.76, 0.92, 23.34], [-6.36, 1.83, 26.46], [-4.78, 0.91, 28.02], [-6.38, 1.83, 29.56], [-6.35, 3.67, 7.86], [-7.94, 4.58, 9.42], [-6.35, 3.67, 10.97], [-7.94, 4.58, 14.02], [-6.35, 3.67, 15.58], [-7.94, 4.58, 17.14], [-6.35, 3.67, 20.23], [-7.94, 4.58, 21.78], [-6.35, 3.67, 23.34], [-7.95, 4.58, 26.45], [-6.36, 3.66, 28.01], [-7.95, 4.58, 29.55], [-1.59, 0.92, 7.86], [-3.18, 1.83, 9.42], [-1.59, 0.92, 10.97], [-3.17, 1.83, 14.02], [-1.59, 0.92, 15.58], [-3.17, 1.83, 17.14], [-1.59, 0.92, 20.23], [-3.17, 1.83, 21.78], [-1.59, 0.92, 23.34], [-3.19, 1.83, 26.46], [-1.6, 0.92, 28.01], [-3.18, 1.83, 29.56], [-3.18, 3.67, 7.86], [-4.76, 4.58, 9.42], [-3.18, 3.67, 10.97], [-4.76, 4.58, 14.02], [-3.17, 3.67, 15.58], [-4.76, 4.58, 17.14], [-3.17, 3.67, 20.23], [-4.76, 4.58, 21.78], [-3.17, 3.67, 23.34], [-4.78, 4.59, 26.45], [-3.2, 3.67, 28.01], [-4.78, 4.58, 29.58], [-7.94, 0.92, 7.86], [-0.0, 1.83, 9.42], [-7.94, 0.92, 10.97], [0.0, 1.83, 14.02], [-7.94, 0.92, 15.58], [0.0, 1.83, 17.14], [-7.94, 0.92, 20.23], [0.0, 1.83, 21.78], [-7.94, 0.92, 23.34], [-9.54, 1.83, 26.45], [-7.96, 0.92, 28.01], [-9.54, 1.83, 29.57], [-0.0, 3.67, 7.86], [-1.59, 4.58, 9.42], [-0.0, 3.67, 10.97], [-1.59, 4.58, 14.02], [0.0, 3.67, 15.58], [-1.59, 4.58, 17.14], [0.0, 3.67, 20.23], [-1.59, 4.58, 21.78], [0.0, 3.67, 23.34], [-1.61, 4.58, 26.45], [-9.54, 3.66, 28.01], [-1.6, 4.58, 29.55], [-3.55, 0.52, 52.32], [-8.31, 0.58, 52.32], [-1.19, 1.25, 52.44], [-5.95, 5.34, 52.42], [-9.43, 4.13, 51.73], [-4.66, 2.46, 51.72], [-2.35, 4.12, 51.71], [-7.1, 2.47, 51.69], [-1.12, 4.14, 51.11], [-5.88, 2.44, 51.1], [-5.94, 5.22, 51.06], [-1.18, 1.37, 51.08], [-4.75, 5.23, 50.36], [-9.52, 1.36, 50.38], [-7.1, 5.28, 50.32], [-2.35, 1.32, 50.35], [-5.86, 2.47, 49.69], [-1.11, 4.09, 49.71], [-3.48, 3.31, 49.55], [-8.25, 3.28, 49.55], [-1.04, 0.49, 48.12], [-5.8, 0.61, 48.08], [-8.22, 1.39, 47.93], [-3.45, 5.25, 47.92], [-6.9, 3.99, 47.38], [-2.1, 2.48, 47.36], [-9.23, 4.2, 47.29], [-4.46, 2.55, 47.27], [-8.04, 4.14, 46.64], [-3.25, 2.44, 46.63], [-3.42, 5.19, 46.54], [-8.2, 1.39, 46.56], [-2.22, 5.13, 45.89], [-7.0, 1.28, 45.92], [-4.55, 5.34, 45.81], [-9.35, 1.35, 45.83], [-3.22, 2.42, 45.26], [-8.01, 4.07, 45.27], [-0.88, 3.33, 45.13], [-5.63, 3.25, 45.16], [-7.91, 0.5, 43.73], [-3.15, 0.58, 43.7], [-5.57, 1.41, 43.6], [-0.77, 5.26, 43.59], [-4.23, 3.99, 43.05], [-8.96, 2.48, 43.03], [-6.57, 4.2, 42.97], [-1.79, 2.55, 42.95], [-5.37, 4.14, 42.32], [-0.58, 2.44, 42.31], [-0.75, 5.19, 42.22], [-5.53, 1.39, 42.23], [-9.07, 5.13, 41.57], [-4.33, 1.28, 41.59], [-1.88, 5.34, 41.48], [-6.68, 1.35, 41.5], [-0.55, 2.42, 40.93], [-5.34, 4.07, 40.94], [-7.73, 3.33, 40.8], [-2.96, 3.25, 40.83], [-5.24, 0.5, 39.41], [-0.48, 0.58, 39.38], [-2.9, 1.41, 39.28], [-7.63, 5.26, 39.27], [-1.56, 3.99, 38.72], [-6.29, 2.48, 38.7], [-3.9, 4.2, 38.64], [-8.64, 2.55, 38.62], [-2.7, 4.14, 37.99], [-7.43, 2.44, 37.98], [-7.6, 5.19, 37.89], [-2.86, 1.39, 37.9], [-6.4, 5.13, 37.24], [-1.66, 1.28, 37.26], [-8.77, 5.25, 37.18], [-4.02, 1.33, 37.18], [-7.41, 2.41, 36.61], [-2.67, 4.08, 36.62], [-5.07, 3.33, 36.49], [-0.31, 3.2, 36.51], [-2.62, 0.49, 35.06], [-7.38, 0.54, 35.06], [-0.25, 1.37, 34.95], [-5.0, 5.18, 34.93], [-8.49, 4.04, 34.37], [-3.72, 2.49, 34.35], [-1.32, 4.12, 34.32], [-6.07, 2.42, 34.31], [-0.13, 4.1, 33.62], [-4.88, 2.44, 33.6], [-4.98, 5.18, 33.53], [-0.22, 1.36, 33.55], [-3.74, 5.21, 32.95], [-8.51, 1.33, 32.98], [-6.19, 5.2, 32.91], [-1.43, 1.33, 32.92], [-4.88, 2.59, 32.25], [-0.11, 3.94, 32.27], [-2.52, 3.31, 32.43], [-7.29, 3.23, 32.43]], "largest_force_eV_per_A": 0.063}, "run_times": ["structure search with the learned potential PET-MAD and D3 (172 atoms): 364 s on 16 vCPUs (AMD EPYC).", "r²SCAN+rVV10 potentials and edges of a bulk crystal in our DFT code, 2 runs (6 to 20 atoms): 5 to 11 s each on 16 vCPUs (Intel Xeon).", "HSE06 band edges of a bulk crystal in our DFT code (6 atoms): 6 s on 16 vCPUs (AMD EPYC).", "HSE06 band edges of a bulk crystal in our DFT code (20 atoms): 146 s on 16 vCPUs (AMD EPYC).", "r²SCAN+rVV10 relaxation of a slab in our DFT code, 3 runs (72 to 172 atoms): 43 to 2,140 s each on 16 vCPUs (AMD EPYC, Intel Xeon).", "r²SCAN+rVV10 single point of a slab in our DFT code, 3 runs (72 to 172 atoms): 18 to 224 s each on 16 vCPUs (AMD EPYC)."]}